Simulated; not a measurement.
{"formula": "BaThI6", "space_group": "Cc", "property": "orbital make-up of the electronic states", "method": {"name": "r²SCAN+rVV10, with Löwdin's projections of the states", "program": "our DFT code", "known_error": "In our tests on 61 crystals, our DFT code and VASP agreed within 0.05 eV on a centre and 1 point on a share nine times in ten, but another choice of orbitals often changes a share by 10 to 60% of itself, and typically moves a centre by 0.1 eV, or by 0.3 for an early metal's d and 0.7 for a metal's p."}, "notes": ["Our DFT code projects the states on free atoms' orbitals, made orthogonal by Löwdin's method, and our own script averages over energy, so counts and shares are approximate.", "A shell's centre is the mean energy of the middle 80% of its filled states, over all its element's atoms, and its marks are the means around their 10% and 90% points. Its count includes its share of the bonds, so a formally empty shell has one too.", "Energies are from the valence-band top, and states are counted down to −12 eV, or −17 for Ba 5p, Th 6d and I 5p. A shell may have gaps between its marks, so its centre is a mean and needn't be a level. Weight in a distant band can pull a mark far out, and the centre too.", "The shares of the highest filled and the lowest empty state are means over any states that are degenerate with them. Those within 0.3 eV can differ, since a flatter band nearby can outweigh that state.", "In reality the 5f states of Th are much changed by spin–orbit coupling and by correlation, which are left out, so their figures are only a rough guide.", "The rest of the states lies in shells that aren't named, such as most elements' outer s, or in no orbital, as between the atoms. Most metals' empty p shells aren't projected on, so their neighbours' counts and shares take in part of that weight.", "The empty d shell of Ba is projected on for the shares, and not for the counts.", "The d shells of Ba and Th are wide enough to take in part of the neighbours' states, so their weight in the filled states can be too high.", "The f shell of Th is empty in the free atom, so its count is mixed in from other states, and its weight in the filled states depends much on the projection.", "r²SCAN puts the empty f levels of Th too low, so their share of the lowest empty states can be too high.", "These states are calculated without spin–orbit coupling, which would split Ba 5p, I 5p, Th 5f and Th 6d.", "The remaining notes are on the crystal's structure and ground state.", "The gap of a halide in r²SCAN+rVV10 is typically 25 to 35% too narrow, by our tests.", "With spin–orbit coupling a gap in r²SCAN+rVV10 is usually too narrow, so it needn't be nearer the real one than the gap without."], "caution": "The crystal's structure or ground state is in some doubt; see the notes after the results.", "structure": {"cell": {"a": 8.265, "b": 14.011, "c": 13.59, "beta": 101.96}, "sites": [["Ba", "4a", 0, 0.0819, 0], ["Th", "4a", 0.0235, 0.4174, 0.0707], ["I", "4a", 0.0798, 0.4138, 0.4362], ["I", "4a", 0.1756, 0.2875, 0.9293], ["I", "4a", 0.1837, 0.1174, 0.4329], ["I", "4a", 0.3781, 0.441, 0.2023], ["I", "4a", 0.3631, 0.0671, 0.1819], ["I", "4a", 0.4362, 0.256, 0.6843]], "relaxed_in": "r²SCAN+rVV10", "starting_structure": "a guess, made by putting other elements into another crystal's structure, and relaxing or resizing it with learned potentials"}, "values": {"filled_shells": {"Ba 5p": {"electrons_per_atom": 6.0, "centre_eV": -12.48, "lower_mark_eV": -12.6, "upper_mark_eV": -11.4}, "Th 6d": {"electrons_per_atom": 2.3, "centre_eV": null, "lower_mark_eV": null, "upper_mark_eV": -1.1}, "Th 5f": {"electrons_per_atom": 0.6, "centre_eV": -0.87, "lower_mark_eV": -2.8, "upper_mark_eV": -0.3}, "I 5p": {"electrons_per_atom": 5.4, "centre_eV": -1.29, "lower_mark_eV": -2.4, "upper_mark_eV": -0.4}}, "shares_within_0.3_eV_of_the_valence_band_top_percent": {"I 5p": 95, "Th 5f": 2, "Ba 5d": 1, "Th 6d": 1, "the rest": 1}, "shares_within_0.3_eV_of_the_conduction_band_bottom_percent": {"Th 5f": 79, "Th 6d": 10, "I 5p": 4, "Ba 5d": 4, "the rest": 3}, "shares_of_the_highest_filled_state_percent": {"I 5p": 92, "Th 5f": 5, "Ba 5d": 1, "the rest": 1}, "shares_of_the_lowest_empty_state_percent": {"Th 5f": 50, "Th 6d": 31, "Ba 5d": 10, "I 5p": 4, "the rest": 5}}, "ground_state": {"method": "r²SCAN+rVV10", "program": "our DFT code", "energy_above_hull_meV_per_atom": 52, "magnetic_order": "none"}, "notes_on_the_results": {"notes": ["Part of Th 6d lies far down, among the s bands, which pull its lower mark down to −10.6 eV, and can pull its centre too, which comes out at −2.73 eV, so neither is given as a value.", "The highest energy at which Ba 5p holds most of the states is −12.44 eV, and the next band begins 0.55 eV above that.", "The remaining notes are on the crystal's structure and ground state.", "The crystal's relaxation moved far from the starting structure.", "The crystal's strongest bonds, judged by their lengths, formed layers before its relaxation, and now form a three-dimensional network."]}, "run_times": {"this_property": ["Our DFT code, r²SCAN+rVV10 single point with density of states, 2 runs (16 atoms, 48 k-points, 320-point k-mesh for the density of states): 4.0 to 5.2 min each on 16 vCPUs (Intel Xeon).", "Of these, the runs added for the analysis of the shells (methods run: r²SCAN+rVV10) used 82 vCPU-minutes.", "Of these, the runs added for the analysis of the band edges (methods run: r²SCAN+rVV10) used 64 vCPU-minutes.", "A calculation may also rest on runs that weren't added for it."]}}